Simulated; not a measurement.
{"title": "Ir dissolved in Ti₃SiC₂", "series": ["Guests in Ti₃SiC₂, between the sites", "Guests in Ti₃SiC₂, on the C site", "Guests in Ti₃SiC₂, on the Si site", "Guests in Ti₃SiC₂, on the Ti site", "Ir in conducting carbides, between the sites", "Ir in conducting carbides, on a metal's site", "Ir in conducting carbides, on a non-metal's site"], "method": "Plane-wave PAW DFT in our DFT code, in a neutral periodic cell of the ideal crystal, of fixed size, at 0 K, with no zero-point energy or spin–orbit coupling. The learned potential PET-OMat-S 1.0 proposed starting structures, and gives none of the values. r²SCAN relaxed them with quicker settings: a 2×2×2 k-mesh, a smearing of 0.2 eV, coarser grids, larger cores for a host's late metals, and plane waves that fade out around 390 eV. r²SCAN's energies are single points at those structures, on a 6×6×4 mesh (interpolated from a coarser one) with that cutoff at 570 eV and a search for lower electronic and magnetic states, and are extrapolated from a smearing of 0.1 eV to none. PBEsol, RPBE and optB86b-vdW gave single points on the coarse mesh, with spin only where r²SCAN has moments and with those structures stretched to each one's own lattice, and take r²SCAN's correction for the mesh.", "definitions": "A solution energy is that of putting one guest atom in the crystal, and is positive where that costs energy. The guest comes from face-centred cubic Ir. A removed host atom joins its own pure element (hexagonal close-packed Ti; diamond-cubic Si; diamond), so energies for different sites aren't for one equilibrium. A relaxation volume is by how much the defect would swell the crystal at a fixed shape (which the bulk modulus also assumes), from the cell's pressure. The strain energy is roughly what that swelling would take off the solution energy, and hasn't been taken off.", "known_errors": "These solution energies haven't been checked against measurements. In tests, a final mesh 1.6 times as dense moved 9 solution energies by 0.03 eV on average (0.9% of their size, and 0.06 eV at most). Cells of twice the size moved 15 solution energies by 0.05 eV on average (1.4% of their size, and 0.19 eV at most). VASP in our DFT code's place moved 9 solution energies by 0.01 eV on average (0.3% of their size, and 0.03 eV at most).", "host": {"name": "Ti₃SiC₂", "structure": "layered MAX phase", "space_group": "P6_3/mmc (194)", "r²SCAN lattice constants, Å": [3.067, 3.067, 17.681], "r²SCAN bulk modulus, GPa": 193, "supercell": "192 sites, at least 12.27 Å from their images", "formation energy, eV per atom": {"r²SCAN": -0.97, "PBEsol": -0.93, "RPBE": -0.86, "optB86b-vdW": -0.93}, "r²SCAN mean Bader charges, e": {"Ti": 1.63, "Si": -1.05, "C": -1.92}}, "sites": {"on the Ti site": {"solution energy, eV": {"against pure Ti": {"r²SCAN": 2.24, "PBEsol": 2.17, "RPBE": 2.11, "optB86b-vdW": 2.22}}, "agreement": "r²SCAN, PBEsol, RPBE and optB86b-vdW put it from 2.11 to 2.24 eV, a spread of 6% of r²SCAN's value.", "in r²SCAN": {"guest's nearest atoms' distances, Å": {"C": [2.18, 2.18, 2.18], "Si": [2.53, 2.53, 2.53]}, "guest's Bader charge, e": -0.44, "guest's Bader volume, Å³": 17.7, "guest's moment, μB": 0.0, "relaxation volume, Å³": -3.3, "those distances in the perfect crystal, Å": {"C": [2.09, 2.09, 2.09], "Si": [2.7, 2.7, 2.7]}, "guest's distance from the site, Å": 0.14, "largest move of a host atom, Å": 0.11, "strain energy of the fixed cell, eV": 0.0, "atoms around the guest (x y z from it, Å)": "C -1.55 0.90 1.24; C 0.00 -1.79 1.24; C 1.55 0.90 1.24; Si 1.44 -0.83 -1.90; Si -1.44 -0.84 -1.90; Si 0.01 1.67 -1.90; Ti 1.52 -2.64 0.12; Ti 3.05 0.00 0.12; Ti -1.53 -2.64 0.12; Ti 1.52 2.64 0.12; Ti -3.05 0.00 0.12; Ti -1.52 2.64 0.12; Ti -1.52 -0.88 2.51; Ti 0.00 1.76 2.51; Ti 1.52 -0.88 2.51", "each Wyckoff site's energy over the lowest, with the quicker settings, eV": [["2a", 1.77], ["4f", 0.0]]}}, "on the Si site": {"solution energy, eV": {"against pure Si": {"r²SCAN": 0.16, "PBEsol": 0.88, "RPBE": 0.36, "optB86b-vdW": 0.65}}, "agreement": "r²SCAN, PBEsol, RPBE and optB86b-vdW put it from 0.16 to 0.88 eV, a spread of 450% of r²SCAN's value.", "in r²SCAN": {"guest's nearest atoms' distances, Å": {"Si": [2.7, 2.7, 2.71, 2.71, 2.71, 2.71], "Ti": [2.77, 2.77, 2.77, 2.77, 2.77, 2.77]}, "guest's Bader charge, e": -1.74, "guest's Bader volume, Å³": 22.1, "guest's moment, μB": 0.0, "relaxation volume, Å³": 7.0, "those distances in the perfect crystal, Å": {"Ti": [2.7, 2.7, 2.7, 2.7, 2.7, 2.7], "Si": [3.07, 3.07, 3.07, 3.07, 3.07, 3.07]}, "guest's distance from the site, Å": 0.01, "largest move of a host atom, Å": 0.37, "strain energy of the fixed cell, eV": 0.01, "atoms around the guest (x y z from it, Å)": "Si -2.70 -0.04 0.00; Si -1.32 2.36 0.00; Si 1.39 -2.32 0.00; Si -1.38 -2.33 0.00; Si 2.71 -0.04 0.00; Si 1.33 2.36 0.00; Ti -1.50 0.87 2.16; Ti -1.50 0.87 -2.16; Ti 0.01 -1.74 2.16; Ti 0.01 -1.74 -2.16; Ti 1.51 0.86 -2.16; Ti 1.51 0.87 2.16"}}, "on the C site": {"solution energy, eV": {"against pure C": {"r²SCAN": 5.28, "PBEsol": 5.39, "RPBE": 4.94, "optB86b-vdW": 5.28}}, "agreement": "r²SCAN, PBEsol, RPBE and optB86b-vdW put it from 4.94 to 5.39 eV, a spread of 9% of r²SCAN's value.", "in r²SCAN": {"guest's nearest atoms' distances, Å": {"Ti": [2.25, 2.26, 2.26, 2.88, 2.89, 2.89], "Si": [2.7, 2.7, 2.7]}, "guest's Bader charge, e": -1.64, "guest's Bader volume, Å³": 21.3, "guest's moment, μB": 0.0, "relaxation volume, Å³": 18.4, "those distances in the perfect crystal, Å": {"Ti": [2.09, 2.09, 2.09, 2.19, 2.19, 2.19]}, "guest's distance from the site, Å": 0.99, "largest move of a host atom, Å": 0.49, "strain energy of the fixed cell, eV": 0.09, "atoms around the guest (x y z from it, Å)": "Ti -1.94 -1.13 -0.25; Ti 0.01 2.24 -0.25; Ti 1.94 -1.12 -0.24; Si -1.45 0.84 -2.11; Si 0.00 -1.68 -2.11; Si 1.46 0.84 -2.11; Ti -1.56 0.90 2.24; Ti 0.01 -1.82 2.25; Ti 1.58 0.91 2.25; C -3.12 -0.01 0.99; C -1.55 2.70 0.99; C -1.55 -2.71 1.00; C 1.57 2.70 1.00; C 1.57 -2.71 0.99; C 3.13 0.00 0.99"}}, "added, as an interstitial": {"solution energy, eV": {"r²SCAN": -0.05, "PBEsol": 0.36, "RPBE": 0.18, "optB86b-vdW": 0.4}, "agreement": "r²SCAN, PBEsol, RPBE and optB86b-vdW put it from -0.05 to 0.40 eV, a spread of 900% of r²SCAN's value, and differ on its sign.", "in r²SCAN": {"form": "The guest lies off the sites, 0.99 Å from the nearest. Empty or shared site: Si (1.0 Å from the guest). An atom of Si lies off the sites, 2.3 Å from the guest.", "guest's nearest atoms' distances, Å": {"Si": [2.3, 2.41, 2.46, 2.73], "Ti": [2.54, 2.54, 2.74, 2.74]}, "guest's Bader charge, e": -2.2, "guest's Bader volume, Å³": 23.5, "guest's moment, μB": 0.0, "relaxation volume, Å³": 13.4, "atoms around the guest (x y z from it, Å)": "Si 2.25 -0.48 0.00; Si -2.39 0.32 0.00; Si -0.69 -2.36 0.00; Ti -0.63 1.20 -2.15; Ti -0.63 1.20 2.15; Si -0.37 2.70 0.00; Ti 0.94 -1.48 -2.10; Ti 0.94 -1.48 2.11; Ti -2.11 -1.42 2.05; Ti -2.11 -1.42 -2.05; C -0.59 -0.58 3.22; C -0.59 -0.58 -3.22; Ti 2.47 1.20 -2.01; Ti 2.47 1.21 2.01", "strain energy of the fixed cell, eV": 0.05}}}, "run_times": ["r²SCAN relaxation of the perfect supercell, in our DFT code (192 atoms): 189 s on 16 vCPUs (AMD EPYC).", "r²SCAN single points at the full cutoff, on the fine mesh with a search for lower electronic states, and on the coarse mesh, in our DFT code, 8 runs (192 to 193 atoms): 67 to 80 s each on one H100.", "single points in PBEsol, RPBE, optB86b-vdW, in our DFT code, 5 runs (192 to 193 atoms): 15 to 51 s each on one H100.", "relaxations of a reference crystal or molecule in each functional, in our DFT code, 10 runs (1 to 12 atoms): 8 to 50 s each on 8 vCPUs (AMD EPYC, AMD EPYC 9755, Intel Xeon 6975P-C).", "a search for single sites' forms with the learned potential PET-OMat-S 1.0, which only proposes structures, 3 runs (192 atoms): 109 to 132 s each on 4 vCPUs (AMD EPYC, Intel Xeon).", "r²SCAN relaxations of one site, in our DFT code, 3 runs (192 atoms): 713 to 1,302 s each on 8 vCPUs (AMD EPYC 9755).", "a search for forms and paths with the learned potential PET-OMat-S 1.0, which only proposes structures (193 atoms): 1,511 s on 8 vCPUs (Intel Xeon).", "a stretch of the search for the lowest path, which is many r²SCAN relaxations and elastic bands, in our DFT code (193 atoms): 630 s on one H100."]}